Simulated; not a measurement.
{"series": "Au clusters on monolayer 1T-SnS₂", "what_changes": "the number of atoms", "about": "These values are gathered from the members' own records, and the series may have further members that aren't given here. A pair of members is compared in the methods that have both. The methods disagree on it if two put it in opposite orders, each by more than any stated margin, and it's otherwise too close to tell if one is within that margin. Signs are counted likewise. A percentage is null where the mean size is within the margin. Agreement between methods doesn't show that they're right.", "quantities": [{"quantity": "heaped less flat, for the whole cluster (positive if flat is lower), in eV", "methods_and_checks": ["Slab DFT in our DFT code, on the lowest flat and heaped clusters that a search with learned potentials and DFT found. Each semilocal method relaxed those, and any hybrid's or VASP's values are single points. A positive binding is a gain. One that breaks or much stretches a bond of the slab counts as reacted, and is used only where no other was found, or where most clusters react. A cluster is heaped if an atom sits on top of others, or stands over 1.2 Å above one and clearly further from the slab, so an upright one counts. Any other is called flat, and can be tilted, puckered or even three-dimensional. Either may be a saddle. This method missed our own marks against measurements. In r²SCAN+rVV10, dimers' binding on metals had a median error of 47% (0.09 eV; always guessing the measured median gives 34%), too strong in 6 of 14, with the right sign in 10 of 11 changes over 0.1 eV. Lone atoms' binding, nearly all on metals, had a median error of 26% (0.53 eV; always guessing the measured median gives 15%), too strong in 21 of 26, with the right sign in 48 of 62 changes over 0.1 eV. Whether the flat cluster of six is the lower gave the observed wetting in 50 of 59 pairs, and wrongly said 'wets' in 9 and 'does not wet' in 0, while guessing that metals alone are wetted gets 50. No nitride, silica or passivated face was among these. The search can miss a form's lowest cluster, and the slab, its mesh or a sheet's cell can be too small. A search of twice the effort from another seed, on 25 random pairs whose surface mostly stays intact, ended over 0.1 eV lower for 8 of 129 structures and as much higher for 1 (by at most 1.2 eV, or 11% of that one's binding against free atoms). It found 6 forms that the first hadn't, and missed 3. With a denser mesh (and a metal one layer thicker) or a wider sheet, the binding per atom of 12 clusters of four against free atoms moved by at most 0.09 eV (2%). Heaped less flat moved by at most 0.11 eV (10% of its mean size), but for one case whose new search missed the lowest heap, by 2.0 eV."], "members": [{"member": "2 atoms", "note": "Its own record lists doubts.", "r²SCAN+rVV10": -0.08, "PBEsol": 0.16, "rev-vdW-DF2": -0.01, "HSE06+D3(BJ)": -0.1}, {"member": "4 atoms", "note": "Its own record lists doubts.", "r²SCAN+rVV10": -0.86, "PBEsol": -0.4, "rev-vdW-DF2": -0.63, "HSE06+D3(BJ)": -0.83}, {"member": "5 atoms", "note": "Its flat form's atoms differ in height by 1.1 Å, so that form isn't a level layer. Its own record lists doubts.", "r²SCAN+rVV10": -0.49, "PBEsol": -0.41, "rev-vdW-DF2": -0.46}, {"member": "6 atoms", "note": "Its own record lists doubts.", "r²SCAN+rVV10": 0.06, "PBEsol": -0.16, "rev-vdW-DF2": -0.11, "HSE06+D3(BJ)": 0.12}], "agreement": {"margin": 0.05, "all methods": {"on_each_member's_sign": {"agree": 2, "disagree": 2}, "on_each_pair's_order": {"agree": 4, "disagree": 1, "too_close_to_tell": 1}}, "PBEsol against r²SCAN+rVV10": {"on_each_member's_sign": {"agree": 2, "disagree": 2}, "on_each_pair's_order": {"agree": 4, "disagree": 1, "too_close_to_tell": 1}, "mean_difference": 0.14, "mean_absolute_difference_as_percent_of_the_mean_size": 67.1, "mean_absolute_difference_in_changes_between_members_as_percent_of_their_mean_size": 69.4}, "rev-vdW-DF2 against r²SCAN+rVV10": {"on_each_member's_sign": {"agree": 2, "disagree": 1, "too_close_to_tell": 1}, "on_each_pair's_order": {"agree": 5, "disagree": 1}, "mean_difference": 0.04, "mean_absolute_difference_as_percent_of_the_mean_size": 33.6, "mean_absolute_difference_in_changes_between_members_as_percent_of_their_mean_size": 39.1}, "HSE06+D3(BJ) against r²SCAN+rVV10": {"on_each_member's_sign": {"agree": 3, "disagree": 0}, "on_each_pair's_order": {"agree": 3, "disagree": 0}, "mean_difference": 0.0233, "mean_absolute_difference_as_percent_of_the_mean_size": 11.0, "mean_absolute_difference_in_changes_between_members_as_percent_of_their_mean_size": 8.7}}}, {"quantity": "binding of the last atom, against a lone adatom, in eV", "methods_and_checks": ["Slab DFT in our DFT code, on the lowest flat and heaped clusters that a search with learned potentials and DFT found. Each semilocal method relaxed those, and any hybrid's or VASP's values are single points. A positive binding is a gain. One that breaks or much stretches a bond of the slab counts as reacted, and is used only where no other was found, or where most clusters react. A cluster is heaped if an atom sits on top of others, or stands over 1.2 Å above one and clearly further from the slab, so an upright one counts. Any other is called flat, and can be tilted, puckered or even three-dimensional. Either may be a saddle. This method missed our own marks against measurements. In r²SCAN+rVV10, dimers' binding on metals had a median error of 47% (0.09 eV; always guessing the measured median gives 34%), too strong in 6 of 14, with the right sign in 10 of 11 changes over 0.1 eV. Lone atoms' binding, nearly all on metals, had a median error of 26% (0.53 eV; always guessing the measured median gives 15%), too strong in 21 of 26, with the right sign in 48 of 62 changes over 0.1 eV. Whether the flat cluster of six is the lower gave the observed wetting in 50 of 59 pairs, and wrongly said 'wets' in 9 and 'does not wet' in 0, while guessing that metals alone are wetted gets 50. No nitride, silica or passivated face was among these. The search can miss a form's lowest cluster, and the slab, its mesh or a sheet's cell can be too small. A search of twice the effort from another seed, on 25 random pairs whose surface mostly stays intact, ended over 0.1 eV lower for 8 of 129 structures and as much higher for 1 (by at most 1.2 eV, or 11% of that one's binding against free atoms). It found 6 forms that the first hadn't, and missed 3. With a denser mesh (and a metal one layer thicker) or a wider sheet, the binding per atom of 12 clusters of four against free atoms moved by at most 0.09 eV (2%). Heaped less flat moved by at most 0.11 eV (10% of its mean size), but for one case whose new search missed the lowest heap, by 2.0 eV."], "members": [{"member": "2 atoms", "note": "Its own record lists doubts.", "r²SCAN+rVV10": 0.93, "PBEsol": 0.5, "rev-vdW-DF2": 0.58, "HSE06+D3(BJ)": 0.98}, {"member": "3 atoms", "note": "Its own record lists doubts.", "r²SCAN+rVV10": 1.56, "PBEsol": 1.34, "rev-vdW-DF2": 1.35}, {"member": "4 atoms", "note": "Its own record lists doubts.", "r²SCAN+rVV10": 0.85, "PBEsol": 0.36, "rev-vdW-DF2": 0.48}, {"member": "5 atoms", "note": "Its flat form's atoms differ in height by 1.1 Å, so that form isn't a level layer. Its own record lists doubts.", "r²SCAN+rVV10": 1.63, "PBEsol": 1.38, "rev-vdW-DF2": 1.33}, {"member": "6 atoms", "note": "Its own record lists doubts.", "r²SCAN+rVV10": 1.07, "PBEsol": 1.0, "rev-vdW-DF2": 0.83}], "agreement": {"margin": 0.05, "all methods": {"on_each_member's_sign": {"agree": 5, "disagree": 0}, "on_each_pair's_order": {"agree": 9, "disagree": 0, "too_close_to_tell": 1}}, "PBEsol against r²SCAN+rVV10": {"on_each_member's_sign": {"agree": 5, "disagree": 0}, "on_each_pair's_order": {"agree": 9, "disagree": 0, "too_close_to_tell": 1}, "mean_difference": -0.292, "mean_absolute_difference_as_percent_of_the_mean_size": 24.2, "mean_absolute_difference_in_changes_between_members_as_percent_of_their_mean_size": 47.9}, "rev-vdW-DF2 against r²SCAN+rVV10": {"on_each_member's_sign": {"agree": 5, "disagree": 0}, "on_each_pair's_order": {"agree": 9, "disagree": 0, "too_close_to_tell": 1}, "mean_difference": -0.294, "mean_absolute_difference_as_percent_of_the_mean_size": 24.3, "mean_absolute_difference_in_changes_between_members_as_percent_of_their_mean_size": 19.6}}}, {"quantity": "energy per atom over the bulk metal, in eV", "methods_and_checks": ["Slab DFT in our DFT code, on the lowest flat and heaped clusters that a search with learned potentials and DFT found. Each semilocal method relaxed those, and any hybrid's or VASP's values are single points. A positive binding is a gain. One that breaks or much stretches a bond of the slab counts as reacted, and is used only where no other was found, or where most clusters react. A cluster is heaped if an atom sits on top of others, or stands over 1.2 Å above one and clearly further from the slab, so an upright one counts. Any other is called flat, and can be tilted, puckered or even three-dimensional. Either may be a saddle. This method missed our own marks against measurements. In r²SCAN+rVV10, dimers' binding on metals had a median error of 47% (0.09 eV; always guessing the measured median gives 34%), too strong in 6 of 14, with the right sign in 10 of 11 changes over 0.1 eV. Lone atoms' binding, nearly all on metals, had a median error of 26% (0.53 eV; always guessing the measured median gives 15%), too strong in 21 of 26, with the right sign in 48 of 62 changes over 0.1 eV. Whether the flat cluster of six is the lower gave the observed wetting in 50 of 59 pairs, and wrongly said 'wets' in 9 and 'does not wet' in 0, while guessing that metals alone are wetted gets 50. No nitride, silica or passivated face was among these. The search can miss a form's lowest cluster, and the slab, its mesh or a sheet's cell can be too small. A search of twice the effort from another seed, on 25 random pairs whose surface mostly stays intact, ended over 0.1 eV lower for 8 of 129 structures and as much higher for 1 (by at most 1.2 eV, or 11% of that one's binding against free atoms). It found 6 forms that the first hadn't, and missed 3. With a denser mesh (and a metal one layer thicker) or a wider sheet, the binding per atom of 12 clusters of four against free atoms moved by at most 0.09 eV (2%). Heaped less flat moved by at most 0.11 eV (10% of its mean size), but for one case whose new search missed the lowest heap, by 2.0 eV."], "members": [{"member": "2 atoms", "note": "Its own record lists doubts.", "r²SCAN+rVV10": 1.82, "PBEsol": 1.6, "rev-vdW-DF2": 1.49}, {"member": "3 atoms", "note": "Its own record lists doubts.", "r²SCAN+rVV10": 1.46, "PBEsol": 1.24, "rev-vdW-DF2": 1.14}, {"member": "4 atoms", "note": "Its own record lists doubts.", "r²SCAN+rVV10": 1.45, "PBEsol": 1.3, "rev-vdW-DF2": 1.18}, {"member": "5 atoms", "note": "Its flat form's atoms differ in height by 1.1 Å, so that form isn't a level layer. Its own record lists doubts.", "r²SCAN+rVV10": 1.29, "PBEsol": 1.14, "rev-vdW-DF2": 1.03}, {"member": "6 atoms", "note": "Its own record lists doubts.", "r²SCAN+rVV10": 1.28, "PBEsol": 1.09, "rev-vdW-DF2": 1.02}], "agreement": {"margin": 0.04, "all methods": {"on_each_member's_sign": {"agree": 5, "disagree": 0}, "on_each_pair's_order": {"agree": 8, "disagree": 0, "too_close_to_tell": 2}}, "PBEsol against r²SCAN+rVV10": {"on_each_member's_sign": {"agree": 5, "disagree": 0}, "on_each_pair's_order": {"agree": 8, "disagree": 0, "too_close_to_tell": 2}, "mean_difference": -0.186, "mean_absolute_difference_as_percent_of_the_mean_size": 12.7, "mean_absolute_difference_in_changes_between_members_as_percent_of_their_mean_size": 16.8}, "rev-vdW-DF2 against r²SCAN+rVV10": {"on_each_member's_sign": {"agree": 5, "disagree": 0}, "on_each_pair's_order": {"agree": 8, "disagree": 0, "too_close_to_tell": 2}, "mean_difference": -0.288, "mean_absolute_difference_as_percent_of_the_mean_size": 19.7, "mean_absolute_difference_in_changes_between_members_as_percent_of_their_mean_size": 16.0}}}]}